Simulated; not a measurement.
{"series": "Selective deposition: HfCp₂Cl₂ [dichlorobis(cyclopentadienyl)hafnium] on a layer of BuSH [butanethiol] on each surface", "what_changes": "the surface", "about": "These values are gathered from the members' own records, and the series may have further members that aren't given here. A pair of members is compared in the methods that have both. The methods disagree on it if two put it in opposite orders, each by more than any stated margin, and it's otherwise too close to tell if one is within that margin. Signs are counted likewise. A percentage is null where the mean size is within the margin. Agreement between methods doesn't show that they're right.", "quantities": [{"quantity": "the whole precursor's adsorption energy on the full layer, in eV", "methods_and_checks": ["Plane-wave PAW DFT on slabs in the DFT code. Learned potentials proposed the structures, r²SCAN+rVV10 converged them, and any other method is a single point on those. Energies have no zero-point terms. Each member has the fastest of its searched reactions, by transition-state theory at 250 °C and 10 Pa, so the sort can change along the series. A product can fall back until its by-product leaves, or until a further step uses it up, which is assumed to take a second. An H atom that splits off an arriving molecule on a metal is assumed not to return. The layer is one packing in a small periodic cell, on an ideal slab, and a missing molecule repeats in every cell. A real layer has a range of gaps, and boundaries and dirt, and can spread aside to make room. A co-reactant can also change it, as by hydrolysing a silane's remaining ligands. So these numbers don't say whether a real film grows. No barrier in a layer has been checked against a measurement. Forty cases on layers were searched again, from another seed and with twice the effort. In r²SCAN+rVV10, 76 bound states moved by 0.06 eV on average (5% of the binding), and three were lower by 0.2 to 0.9 eV. 126 reactions' tops moved by 0.15 eV (13% of their mean distance from the gas's level): 12 were lower by 0.2 to 1.3 eV, and 14 higher by 0.2 to 1.0. So the fastest rate at 250 °C moved over a hundredfold on 17 of 75 faces. Both searches share their potentials and their rules for sites, and can miss the same path. These are calculated steps on ideal slabs, and no forecast of whether or where a film grows, even where the methods agree. A rule that we built on such steps called 22 of 50 published cases of selective deposition rightly (44%), where always saying “no selectivity” gets 25."], "members": [{"member": "amorphous HfO₂ with 6.7 OH per nm²", "r²SCAN+rVV10": -0.83, "rev-vdW-DF2": -0.74, "optB88-vdW": -1.03, "HSE06-D3(BJ)": -0.91, "ωB97M-V": -0.97}, {"member": "bare Cu(111)", "r²SCAN+rVV10": -0.45, "rev-vdW-DF2": -0.43, "optB88-vdW": -0.65}, {"member": "bare W(110)", "r²SCAN+rVV10": -0.38, "rev-vdW-DF2": -0.34, "optB88-vdW": -0.52}]}, {"quantity": "the energy of the fastest reaction's top on the full layer, from the reactants, in eV", "methods_and_checks": ["Plane-wave PAW DFT on slabs in the DFT code. Learned potentials proposed the structures, r²SCAN+rVV10 converged them, and any other method is a single point on those. Energies have no zero-point terms. Each member has the fastest of its searched reactions, by transition-state theory at 250 °C and 10 Pa, so the sort can change along the series. A product can fall back until its by-product leaves, or until a further step uses it up, which is assumed to take a second. An H atom that splits off an arriving molecule on a metal is assumed not to return. The layer is one packing in a small periodic cell, on an ideal slab, and a missing molecule repeats in every cell. A real layer has a range of gaps, and boundaries and dirt, and can spread aside to make room. A co-reactant can also change it, as by hydrolysing a silane's remaining ligands. So these numbers don't say whether a real film grows. No barrier in a layer has been checked against a measurement. Forty cases on layers were searched again, from another seed and with twice the effort. In r²SCAN+rVV10, 76 bound states moved by 0.06 eV on average (5% of the binding), and three were lower by 0.2 to 0.9 eV. 126 reactions' tops moved by 0.15 eV (13% of their mean distance from the gas's level): 12 were lower by 0.2 to 1.3 eV, and 14 higher by 0.2 to 1.0. So the fastest rate at 250 °C moved over a hundredfold on 17 of 75 faces. Both searches share their potentials and their rules for sites, and can miss the same path. These are calculated steps on ideal slabs, and no forecast of whether or where a film grows, even where the methods agree. A rule that we built on such steps called 22 of 50 published cases of selective deposition rightly (44%), where always saying “no selectivity” gets 25."], "members": [{"member": "amorphous HfO₂ with 6.7 OH per nm²", "note": "[C₄H₉S]* + HfCp₂Cl₂ → Cl* + [C₄H₉S]Hf(C₅H₅)₂Cl, where the inhibitor's group is in square brackets.", "r²SCAN+rVV10": 0.04, "rev-vdW-DF2": 0.3, "optB88-vdW": -0.09, "HSE06-D3(BJ)": -0.1, "ωB97M-V": -0.28}, {"member": "bare Cu(111)", "note": "[C₄H₉S]* + HfCp₂Cl₂ → Cl* + [C₄H₉S]Hf(C₅H₅)₂Cl, where the inhibitor's group is in square brackets. Its top is a constrained structure, and no saddle. The single point of the reaction's top lies 0.06 eV below the run that made its structure, so the two are probably in different electronic states.", "r²SCAN+rVV10": 2.71, "rev-vdW-DF2": 2.45, "optB88-vdW": 2.05}, {"member": "bare W(110)", "note": "[C₄H₉S]* + HfCp₂Cl₂ → Cl* + [C₄H₉S]Hf(C₅H₅)₂Cl, where the inhibitor's group is in square brackets. Its top is a constrained structure, and no saddle. ", "r²SCAN+rVV10": 5.67, "rev-vdW-DF2": 5.96, "optB88-vdW": 5.56}]}, {"quantity": "the whole precursor's adsorption energy on the layer with one molecule missing, in eV", "methods_and_checks": ["Plane-wave PAW DFT on slabs in the DFT code. Learned potentials proposed the structures, r²SCAN+rVV10 converged them, and any other method is a single point on those. Energies have no zero-point terms. Each member has the fastest of its searched reactions, by transition-state theory at 250 °C and 10 Pa, so the sort can change along the series. A product can fall back until its by-product leaves, or until a further step uses it up, which is assumed to take a second. An H atom that splits off an arriving molecule on a metal is assumed not to return. The layer is one packing in a small periodic cell, on an ideal slab, and a missing molecule repeats in every cell. A real layer has a range of gaps, and boundaries and dirt, and can spread aside to make room. A co-reactant can also change it, as by hydrolysing a silane's remaining ligands. So these numbers don't say whether a real film grows. No barrier in a layer has been checked against a measurement. Forty cases on layers were searched again, from another seed and with twice the effort. In r²SCAN+rVV10, 76 bound states moved by 0.06 eV on average (5% of the binding), and three were lower by 0.2 to 0.9 eV. 126 reactions' tops moved by 0.15 eV (13% of their mean distance from the gas's level): 12 were lower by 0.2 to 1.3 eV, and 14 higher by 0.2 to 1.0. So the fastest rate at 250 °C moved over a hundredfold on 17 of 75 faces. Both searches share their potentials and their rules for sites, and can miss the same path. These are calculated steps on ideal slabs, and no forecast of whether or where a film grows, even where the methods agree. A rule that we built on such steps called 22 of 50 published cases of selective deposition rightly (44%), where always saying “no selectivity” gets 25."], "members": [{"member": "amorphous HfO₂ with 6.7 OH per nm²", "r²SCAN+rVV10": -0.83, "rev-vdW-DF2": -0.77, "optB88-vdW": -1.07, "HSE06-D3(BJ)": -0.93, "ωB97M-V": -0.95}, {"member": "bare Cu(111)", "r²SCAN+rVV10": -0.63, "rev-vdW-DF2": -0.53, "optB88-vdW": -0.83}, {"member": "bare W(110)", "r²SCAN+rVV10": -0.63, "rev-vdW-DF2": -0.56, "optB88-vdW": -0.84}]}, {"quantity": "the energy of the fastest reaction's top on the layer with one molecule missing, from the reactants, in eV", "methods_and_checks": ["Plane-wave PAW DFT on slabs in the DFT code. Learned potentials proposed the structures, r²SCAN+rVV10 converged them, and any other method is a single point on those. Energies have no zero-point terms. Each member has the fastest of its searched reactions, by transition-state theory at 250 °C and 10 Pa, so the sort can change along the series. A product can fall back until its by-product leaves, or until a further step uses it up, which is assumed to take a second. An H atom that splits off an arriving molecule on a metal is assumed not to return. The layer is one packing in a small periodic cell, on an ideal slab, and a missing molecule repeats in every cell. A real layer has a range of gaps, and boundaries and dirt, and can spread aside to make room. A co-reactant can also change it, as by hydrolysing a silane's remaining ligands. So these numbers don't say whether a real film grows. No barrier in a layer has been checked against a measurement. Forty cases on layers were searched again, from another seed and with twice the effort. In r²SCAN+rVV10, 76 bound states moved by 0.06 eV on average (5% of the binding), and three were lower by 0.2 to 0.9 eV. 126 reactions' tops moved by 0.15 eV (13% of their mean distance from the gas's level): 12 were lower by 0.2 to 1.3 eV, and 14 higher by 0.2 to 1.0. So the fastest rate at 250 °C moved over a hundredfold on 17 of 75 faces. Both searches share their potentials and their rules for sites, and can miss the same path. These are calculated steps on ideal slabs, and no forecast of whether or where a film grows, even where the methods agree. A rule that we built on such steps called 22 of 50 published cases of selective deposition rightly (44%), where always saying “no selectivity” gets 25."], "members": [{"member": "amorphous HfO₂ with 6.7 OH per nm²", "note": "O–H* + HfCp₂Cl₂ → O–Hf(C₅H₅)₂Cl* + HCl. Its top is a constrained structure, and no saddle.", "r²SCAN+rVV10": -0.75, "rev-vdW-DF2": -0.57, "optB88-vdW": -0.91, "HSE06-D3(BJ)": -0.85, "ωB97M-V": -0.9}, {"member": "bare Cu(111)", "note": "HfCp₂Cl₂ → Hf(C₅H₅)₂Cl* + Cl*. Its product has a HfC₁₀H₁₀Cl with no bond to the face or the layer. Whether that would stay wasn't calculated. The single point of the reaction's top lies 0.20 eV below the run that made its structure, so the two are probably in different electronic states. Somewhere on its path inhibitors have moved across the face, with no barrier calculated for that.", "r²SCAN+rVV10": 1.86, "rev-vdW-DF2": 1.92, "optB88-vdW": 1.44}, {"member": "bare W(110)", "note": "HfCp₂Cl₂ → Hf(C₅H₅)₂Cl* + Cl*. Its top is a constrained structure, and no saddle. Its product has a HfC₁₀H₁₀Cl with no bond to the face or the layer. Whether that would stay wasn't calculated. The single point of the reaction's top lies 0.18 eV below the run that made its structure, so the two are probably in different electronic states.", "r²SCAN+rVV10": 1.04, "rev-vdW-DF2": 1.09, "optB88-vdW": 0.79}]}]}